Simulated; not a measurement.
{"material": "amorphous Si₄₆Al₄₁Y₁₃ oxide", "family": "silicate, aluminate and oxynitride glasses", "design": {"Al": 41, "Mg": 0, "Sr": 0, "La": 0, "Y": 13, "Sc": 0, "Ta": 0, "Ti": 0, "nitrogen": 0}, "nominal_atomic_percent": {"Si": 16.85, "Al": 15.02, "Y": 4.76, "O": 63.37}, "method": "One small cell of this glass, which a learned potential quenched from the melt. r²SCAN in the DFT code relaxed the atoms without spin, in a cell whose volume the potential had set, and HSE06 was run on the result. A gap lies between a cell's highest filled and lowest empty levels at Γ, so tail and defect states count. The formation energy is from the elements' crystals and O₂ and N₂ molecules, with no correction. The quench is many orders of magnitude faster than any real melt's, and the glass has no hydrogen or pores, so a deposited film may be denser or lighter. This composition may crystallise or unmix when it is really melted.", "check_against_measurements": "None of these values has been checked against measurements.", "atoms_in_the_cell": {"Al": 12, "O": 52, "Si": 14, "Y": 4}, "shows_crystalline_order": false, "formation_energy_ev_per_atom": -3.109, "r2scan_gap_ev": 4.775, "hse06_gap_ev": 5.924, "relaxation": {"converged": true, "steps": 6, "energy_change_ev": -0.097, "largest_force_left_ev_per_angstrom": 0.058}, "structure_from_the_learned_potential": {"cubic_cell_side_angstrom": 10.374, "positions_angstrom": {"Al": [[10.213, 4.413, 2.597], [1.498, 1.695, 1.939], [7.27, 0.773, 1.957], [5.514, 5.769, 6.243], [2.995, 8.433, 9.2], [3.115, 7.594, 5.847], [0.281, 6.628, 6.669], [8.982, 3.327, 8.285], [4.201, 3.209, 8.871], [2.849, 1.944, 6.508], [6.942, 3.729, 3.637], [2.885, 0.032, 4.202]], "O": [[4.541, 1.896, 6.23], [9.104, 5.531, 1.793], [5.712, 0.218, 1.245], [2.505, 7.093, 2.84], [5.148, 3.266, 3.859], [2.933, 2.838, 1.88], [0.292, 2.657, 2.852], [7.067, 2.473, 2.308], [4.038, 4.257, 7.459], [9.223, 6.094, 5.832], [7.651, 7.527, 2.227], [5.664, 7.424, 5.644], [9.207, 0.728, 5.306], [5.434, 4.224, 9.725], [8.398, 0.534, 0.696], [6.689, 10.23, 9.146], [1.24, 1.603, 0.208], [3.703, 5.183, 1.483], [2.128, 3.446, 5.869], [6.408, 4.998, 2.423], [1.61, 5.632, 7.215], [6.82, 4.78, 5.46], [3.292, 7.399, 0.205], [1.969, 0.304, 2.794], [9.66, 7.788, 0.357], [3.696, 5.838, 5.642], [3.539, 8.851, 4.713], [8.335, 1.793, 8.686], [1.009, 4.67, 1.248], [4.355, 9.571, 9.37], [2.675, 1.997, 8.247], [2.693, 3.73, 9.871], [6.855, 1.902, 5.013], [6.037, 6.216, 7.93], [9.098, 3.546, 6.508], [9.223, 9.656, 8.925], [10.265, 7.623, 2.957], [7.421, 10.246, 3.471], [1.341, 7.383, 5.273], [4.852, 1.825, 9.826], [8.71, 4.046, 4.044], [0.308, 3.229, 8.648], [6.606, 6.384, 0.1], [1.361, 8.91, 9.375], [7.932, 4.596, 8.855], [6.781, 9.791, 5.9], [4.616, 0.636, 3.97], [1.973, 0.871, 5.48], [3.531, 8.037, 7.509], [5.1, 7.259, 2.189], [0.782, 5.276, 3.845], [10.078, 7.416, 8.061]], "Si": [[2.775, 4.776, 6.558], [9.232, 7.124, 1.773], [7.679, 0.451, 5.016], [1.538, 2.534, 9.337], [5.334, 0.284, 10.039], [2.47, 4.187, 1.084], [8.485, 4.718, 5.56], [6.521, 6.444, 1.721], [3.567, 6.83, 1.648], [5.208, 1.928, 4.777], [6.555, 5.313, 9.221], [1.116, 6.833, 3.691], [10.218, 8.411, 9.3], [8.255, 0.425, 9.482]], "Y": [[5.68, 8.817, 3.983], [5.18, 3.186, 1.478], [0.174, 2.319, 5.012], [5.804, 8.592, 7.55]]}}, "structure_relaxed_by_dft": {"cubic_cell_side_angstrom": 10.374, "positions_angstrom": {"Al": [[10.213, 4.385, 2.574], [1.489, 1.649, 1.917], [7.302, 0.778, 1.967], [5.512, 5.778, 6.257], [2.989, 8.452, 9.216], [3.106, 7.597, 5.847], [0.267, 6.635, 6.657], [8.98, 3.342, 8.295], [4.189, 3.223, 8.872], [2.854, 1.941, 6.504], [6.933, 3.72, 3.66], [2.878, 0.028, 4.183]], "O": [[4.558, 1.881, 6.269], [9.102, 5.518, 1.789], [5.713, 0.313, 1.243], [2.494, 7.089, 2.821], [5.138, 3.261, 3.892], [2.932, 2.804, 1.873], [0.281, 2.621, 2.853], [7.074, 2.478, 2.319], [4.051, 4.275, 7.453], [9.21, 6.102, 5.818], [7.646, 7.516, 2.228], [5.67, 7.437, 5.676], [9.202, 0.717, 5.333], [5.441, 4.221, 9.729], [8.431, 0.529, 0.711], [6.707, 10.228, 9.167], [1.208, 1.612, 0.187], [3.694, 5.163, 1.482], [2.143, 3.447, 5.869], [6.41, 4.988, 2.421], [1.616, 5.653, 7.189], [6.817, 4.794, 5.462], [3.308, 7.391, 0.202], [1.985, 0.259, 2.759], [9.636, 7.781, 0.341], [3.712, 5.853, 5.654], [3.553, 8.85, 4.713], [8.331, 1.808, 8.708], [0.998, 4.622, 1.219], [4.366, 9.583, 9.373], [2.66, 1.997, 8.243], [2.693, 3.734, 9.864], [6.862, 1.906, 5.004], [6.027, 6.234, 7.944], [9.092, 3.553, 6.512], [9.238, 9.669, 8.904], [10.27, 7.622, 2.93], [7.42, 10.248, 3.486], [1.342, 7.389, 5.257], [4.861, 1.831, 9.791], [8.706, 4.026, 4.055], [0.313, 3.253, 8.629], [6.607, 6.382, 0.11], [1.358, 8.92, 9.387], [7.933, 4.622, 8.854], [6.747, 9.813, 5.898], [4.616, 0.64, 3.99], [1.982, 0.88, 5.462], [3.528, 8.068, 7.509], [5.095, 7.248, 2.2], [0.78, 5.265, 3.82], [10.061, 7.414, 8.055]], "Si": [[2.78, 4.783, 6.55], [9.237, 7.11, 1.759], [7.683, 0.456, 5.029], [1.532, 2.55, 9.328], [5.352, 0.301, 10.034], [2.467, 4.158, 1.092], [8.485, 4.722, 5.557], [6.519, 6.437, 1.726], [3.567, 6.808, 1.642], [5.217, 1.919, 4.807], [6.55, 5.319, 9.231], [1.104, 6.826, 3.676], [10.211, 8.417, 9.296], [8.279, 0.433, 9.493]], "Y": [[5.684, 8.831, 4.012], [5.185, 3.12, 1.477], [0.161, 2.311, 5.012], [5.801, 8.608, 7.568]]}}, "run_times": ["a learned potential's quench at 7 K/ps in LAMMPS, 4 melts to a run, 4 runs (396 to 404 atoms): 4,110 to 4,287 s each on 4 vCPUs (AMD EPYC).", "a learned potential's quench of 6 small cells in LAMMPS (79 atoms): 180 s on 4 vCPUs (AMD EPYC).", "r²SCAN relaxation, 6 runs (79 to 82 atoms): 25 to 108 s each on 16 vCPUs (AMD EPYC, Intel Xeon).", "r²SCAN single point, 6 runs (79 to 82 atoms): 5 to 15 s each on 16 vCPUs (AMD EPYC, Intel Xeon).", "HSE06 single point, 6 runs (79 to 82 atoms): 11 to 28 s each on 16 vCPUs (AMD EPYC, Intel Xeon)."]}